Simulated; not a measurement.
{"property": "migration barrier, by several methods", "host": "C", "host_structure": "diamond-cubic", "defect": "interstitial As", "charge": -1, "unpaired_electrons": 0, "definition": "The highest point of the lowest path that was found on which the guest can travel without end in at least one direction, counted from the defect's lowest form (a form is a relaxed local minimum), at a fixed charge and spin. As for diffusion in equilibrium, the path needn't pass through that form, though a guest that starts there has to get out of it first. The guest may take a host atom's site while that atom stays beside it (within 3.3 Å for the lowest form, unless the path has a lower one, and about 4.7 Å on the way, or 0.3 Å more in the larger cell). It leaves out the energy to form the defect, and any trapping at others. That path is r²SCAN's, for travel in all three dimensions. A rough first look in r²SCAN tried the charges +3, +1, 0 and −1. This one was taken as the lowest of those over part of the gap. It needn't be the stable one at a given Fermi level.", "in_every_method": "The structures are r²SCAN's, in fixed supercells on the host's r²SCAN lattice, and the other methods' values are at those. A method shares the doubts of those that it builds on. There is no zero-point, thermal or spin–orbit term, and the two functionals have no added dispersion term. The values are for supercells with no spin polarisation, and a state with opposite moments on two parts of the defect can be lower. A charged cell has a uniform background, and no correction, which would nearly cancel in a barrier.", "check_against_measurements": "The measured barriers were of guests and vacancies, mostly in silicon, all under 2.1 eV, and none of a halogen. RPA+ and CCSD(T) came no nearer than r²SCAN. The search can miss a lower form or path, which no later method would mend, and a measured barrier can include trapping or be along a harder direction.", "methods": [{"method": "r²SCAN", "program": "dft", "how": "Plane-wave PAW DFT, on the host's r²SCAN lattice, with the supercell fixed and all atoms free. Forms were relaxed from many starts and joined by climbing-image elastic bands, in r²SCAN at 420 eV, in 128 sites with one mean-value k-point. The search then went on from its low forms and hops in 432 sites with the Γ point. In all it took 485 relaxations and 612 bands in r²SCAN. r²SCAN's barrier is from single points on the deciding structures, at 520 eV with one mean-value k-point. Those runs were made earlier, and aren't among the times below.", "known_error": "It missed 20 measured barriers in covalent semiconductors by 0.11 eV on average (at worst 0.75 too low).", "doubts": ["Some of these results are doubtful; see the notes after them."], "barrier_eV": 8.02, "notes_on_the_results": {"doubts": ["The program warned of excitonic_instability at the lowest form or on the highest hop, so an electronic state may not be the lowest.", "At the highest saddle the closed shell isn't the lowest electronic state. With opposite spins free to part, and no net moment, a single point is lower in HSE06, at its own highest saddle in the smaller cell, by 0.69 eV. The barrier as calculated is the closed shell's, and so may be too high, though another hop, which wasn't tested, could limit its fall. That was in the earlier runs, in which HSE06 also relaxed the structures.", "If the spin changes on the way, to 2 unpaired electrons, the barrier in r²SCAN could be as low as 7.31 eV. The crossing between the spins wasn't calculated.", "If the spin changes on the way, to 2 unpaired electrons, the barrier in HSE06 could be as low as 7.57 eV. The crossing between the spins wasn't calculated. That was in the earlier runs, in which HSE06 also relaxed the structures."]}}, {"method": "HSE06", "program": "dft", "how": "r²SCAN's value, plus the change from r²SCAN to HSE06 in self-consistent single points, in 128 sites at 520 eV with one mean-value k-point.", "known_error": "It missed 20 measured barriers in covalent semiconductors by 0.14 eV on average (at worst 0.76 too low).", "doubts": ["Some of these results are doubtful; see the notes after them."], "barrier_eV": 8.18, "notes_on_the_results": {"doubts": ["r²SCAN's value in the smaller cell, where this and the later corrections are taken, differs from the larger cell's by 0.47 eV."]}}, {"method": "RPA+ on r²SCAN's orbitals", "program": "dft", "how": "r²SCAN's value, plus the change from r²SCAN to exact exchange with random-phase correlation and a local short-range correction, evaluated once on r²SCAN's orbitals. That is for the whole cell of 128 sites at 500 eV, without the cores' correlation, at the one k-point (½, ½, 0).", "known_error": "It missed 19 measured barriers in covalent semiconductors by 0.11 eV on average (at worst 0.78 too low). Another k-point moved its change by up to 0.24 eV in a test with a small gap, and by 0.03 or less in four others.", "doubts": ["Some of these results are doubtful; see the notes after them."], "barrier_eV": 8.07, "each_run_with_its_scf": ["34.9 minutes on 32 vCPUs, with 24 GiB", "38.9 minutes on 32 vCPUs, with 24 GiB"], "notes_on_the_results": {"doubts": ["r²SCAN's gap at that k-point is only 0.31 eV in one structure, and the RPA is unsure at small gaps.", "r²SCAN's own value at that k-point differs by 0.80 eV from that with the cell's usual sampling, so the defect's levels disperse or its state differs."]}}, {"method": "RPA+ on HSE06's orbitals", "program": "dft", "how": "HSE06's value, plus the change from HSE06 to exact exchange with random-phase correlation and a local short-range correction, evaluated once on HSE06's orbitals. That is for the whole cell of 128 sites at 500 eV, without the cores' correlation, at the one k-point (½, ½, 0).", "known_error": "It missed 20 measured barriers in covalent semiconductors by 0.11 eV on average (at worst 0.77 too low). Other k-points moved its change by up to 0.05 eV in five hops in Si and Ge.", "doubts": ["Some of these results are doubtful; see the notes after them."], "barrier_eV": 8.17, "each_run_with_its_scf": ["34.8 minutes on 32 vCPUs, with 30 GiB", "34.2 minutes on 32 vCPUs, with 30 GiB"], "notes_on_the_results": {"doubts": ["HSE06's own value at that k-point differs by 0.75 eV from that with the cell's usual sampling, so the defect's levels disperse or its state differs."]}}, {"method": "CCSD(T) embedded in RPA+", "program": "dft", "how": "The value in RPA+ on HSE06's orbitals, plus the change when coupled cluster with singles, doubles and perturbative triples replaces it for 82 electrons on and around 1 As and 11 C, in the same cell and at the same k-point. It keeps about 8 to 11 virtual natural orbitals for each occupied one, with an MP2 correction for more. The rest of the crystal stays in RPA+.", "known_error": "It missed 20 measured barriers in covalent semiconductors by 0.11 eV on average (at worst 0.73 too low). A larger region or more virtual orbitals moved it by up to 0.03 eV in five simple closed-shell hops.", "doubts": ["Some of these results are doubtful; see the notes after them."], "barrier_eV": 8.15, "each_run_with_its_scf_and_rpa": ["117.2 minutes on 60 vCPUs, with 49 GiB", "107.8 minutes on 60 vCPUs, with 48 GiB"], "notes_on_the_results": {"doubts": ["The program warned of embedding_orbital_count_uncertain, as given below."]}}], "warnings_in_those_runs": {"correlation_precision": "With these settings, the correlated method runs partly below double precision.", "embedding_orbital_count_uncertain": "The ccsd_t region doesn't have a well-defined number of occupied orbitals, so its energy can jump between runs."}, "structures": {"about": "r²SCAN's places in the smaller cell, in Å, of the atoms near the change, at the minimum and then at the saddle, where like atoms are paired by nearness. The saddle needn't lie beside the minimum, so the arrows needn't show a single hop, and an atom's periodic image may be nearer to the guest than the place that is shown. A star marks CCSD(T)'s region.", "unit_cell_ang": [[3.56, 0.0, 0.0], [0.0, 3.56, 0.0], [0.0, 0.0, 3.56]], "supercell_ang": [[0.0, 7.12, 7.12], [7.12, 0.0, 7.12], [7.12, 7.12, 0.0]], "atoms": ["As* 0.00 0.00 0.00 → -0.02 0.12 -0.11", "C* -1.49 -1.84 0.58 → -0.32 -2.57 -0.35", "C* -0.59 -1.84 1.49 → -0.78 -1.70 0.50", "C* 0.24 -3.28 -0.25 → 0.48 -3.56 -0.01", "C* -0.57 -2.41 -1.26 → -0.87 -2.19 -1.48", "C* -1.30 -1.29 -0.61 → -1.44 -1.13 -0.62", "C* 0.60 -1.29 1.30 → 0.23 -1.73 1.61", "C* -0.87 -2.61 2.58 → -0.64 -2.52 2.52", "C* -2.58 -2.61 0.87 → -2.51 -2.58 0.79", "C* -0.75 1.22 -1.21 → -0.78 1.28 -1.26", "C* 1.20 1.22 0.75 → 1.19 1.23 0.74", "C* 1.24 -0.73 -1.24 → 1.20 -0.74 -1.23", "C 1.26 -2.40 0.57 → 1.28 -2.55 0.79", "C -1.70 -3.52 1.70 → -1.57 -3.41 1.62", "C -0.68 -4.22 0.68 → -0.61 -4.32 0.75", "C -3.38 -1.56 1.61 → -3.29 -1.56 1.54", "C -1.61 -1.56 3.39 → -1.52 -1.54 3.32", "C 0.32 -1.56 -2.12 → 0.25 -1.48 -2.17", "C -1.55 0.36 1.55 → -1.53 0.35 1.53", "C -1.53 -3.30 -2.04 → -1.61 -3.27 -2.12", "C 1.12 -4.20 -1.13 → 1.18 -4.26 -1.10", "C -2.43 -0.60 -1.22 → -2.53 -0.50 -1.21", "C 1.22 -0.60 2.42 → 1.08 -0.66 2.41", "C -2.44 -0.62 2.44 → -2.37 -0.64 2.39", "C -3.34 -3.33 -0.21 → -3.29 -3.31 -0.21", "C 0.21 -3.33 3.34 → 0.25 -3.36 3.37", "C -1.58 2.07 -0.25 → -1.59 2.10 -0.27", "C 2.12 -1.56 -0.32 → 2.05 -1.59 -0.23", "C -1.58 0.30 -2.09 → -1.62 0.35 -2.13", "C 0.25 2.07 1.58 → 0.25 2.08 1.57", "C 2.09 0.30 1.58 → 2.01 0.25 1.55", "C 0.22 2.03 -2.01 → 0.23 2.05 -2.04", "C -2.42 -4.19 -1.12 → -2.41 -4.18 -1.12", "C -2.44 1.17 0.66 → -2.44 1.18 0.65", "C -0.66 1.17 2.44 → -0.67 1.18 2.44", "C -1.54 -5.09 -0.23 → -1.51 -5.10 -0.23", "C 2.01 2.03 -0.22 → 2.02 2.03 -0.23", "C 2.04 0.25 -2.04 → 2.04 0.23 -2.04", "C -3.30 0.24 -0.23 → -3.34 0.29 -0.25", "C 0.23 0.24 3.30 → 0.22 0.25 3.31", "C 2.02 -3.32 -2.02 → 2.01 -3.31 -2.01", "C -4.20 -0.66 0.65 → -4.18 -0.65 0.64", "C -0.66 -0.66 4.20 → -0.65 -0.64 4.21", "C 1.15 -2.43 -2.96 → 1.12 -2.42 -2.94", "C -0.65 2.93 0.65 → -0.65 2.94 0.64", "C 2.04 -3.30 1.53 → 2.11 -3.37 1.62", "C -0.63 -0.63 -2.95 → -0.66 -0.58 -2.99", "C -0.65 -4.20 -2.91 → -0.66 -4.17 -2.91", "C 1.11 -4.19 2.42 → 1.16 -4.25 2.48", "C 0.24 -5.09 -2.02 → 0.23 -5.08 -2.01", "C 2.94 -0.63 0.63 → 2.90 -0.65 0.65", "C 1.13 1.14 -2.91 → 1.13 1.13 -2.90", "C 1.12 2.92 -1.13 → 1.13 2.92 -1.12", "C -3.32 -1.53 -2.03 → -3.37 -1.50 -2.05", "C 2.03 -1.53 3.32 → 1.99 -1.54 3.31", "C -4.20 -2.42 -1.12 → -4.20 -2.41 -1.12", "C 1.12 -2.42 4.20 → 1.13 -2.43 4.23", "C 2.91 1.14 -1.13 → 2.91 1.13 -1.12", "C 0.23 -5.09 1.54 → 0.26 -5.17 1.60"]}, "run_times": ["r²SCAN single point, in the DFT code, 3 runs (129 atoms): 10 to 12 s each on 16 vCPUs (Intel Xeon).", "HSE06 single point, in the DFT code, 2 runs (129 atoms): 56 to 69 s each on 16 vCPUs (Intel Xeon).", "RPA+ single point on r²SCAN's orbitals, in the DFT code, 2 runs (129 atoms): 2,095 to 2,337 s each on 32 vCPUs (Intel Xeon).", "RPA+ single point on HSE06's orbitals, in the DFT code, 2 runs (129 atoms): 2,056 to 2,091 s each on 32 vCPUs (Intel Xeon).", "CCSD(T) within RPA+ single point on HSE06's orbitals, in the DFT code, 2 runs (129 atoms): 6,470 to 7,031 s each on 60 vCPUs (Intel Xeon)."]}